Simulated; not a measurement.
{"property": "cleavage", "host": "SiO2", "host_structure": "α-quartz", "plane": "(1 0 -1 1)", "series": ["The cleavage of α-quartz SiO2", "The cleavage of α-quartz crystals on (1 0 -1 1)"], "definition": "The work of separation is the energy to part the crystal at a cut, per unit area, and so is the sum of the two new faces' energies. The rigid one moves the two sides apart with no atom relaxed, and the traction is its slope with the opening. The cut is the one with the lowest relaxed work that was found in the plane's own cell, and the lowest work also counts any wider cell that was searched. Griffith's toughness is the stress intensity at which a sharp mode-I crack on this plane releases the lowest work, by anisotropic elasticity in plane strain. It is given as a range over the directions of the crack's front. It leaves out lattice trapping and plastic flow, so a ductile metal's real toughness is far higher. The z axis is the plane's normal, so a slab's upper face is (1 0 -1 1).", "method": "r²SCAN in VASP 6.6.1 (a patched build), on 45 atoms that are 16.7 Å thick, in a cell of 4.91 × 7.31 Å at 70°, with about 12.5 Å of vacuum once they're apart. The learned potential PET-MAD ranked 21 cuts of the plane's own cell, and searched the lowest for other forms, in 72 relaxations from shakes and bursts of heat. It searched 2 doubled cells likewise, for reconstructions and stepped cuts, in 2506 more. r²SCAN then relaxed the starts that are listed, and every value and structure here is DFT's. No atom was added or removed, and a reconstruction of a longer period would be missed. Forms in which N or O pairs as in a molecule were left out, where there was any other. Proposed forms in which a layer peels off were left out, since in a metastable crystal they begin another phase. So were clean faces on which the search's heat or hard shakes had put an atom on another element's site, or sunk one metal below another, which takes diffusion. The slab's middle, with 11 of its atoms, was held as in the crystal. The rest was relaxed on 8 k-points, and the energy is on 15 k-points, with Gaussian smearing of 0.07 eV and, where its faces differ, a dipole correction. A relaxation had that only if the slab has a gap and its two vacuum levels differ by over 1 eV. The closed cell has the same points in the plane, and its cut was opened by lengthening its third vector. All values are from plane waves to 600 eV and the PAW datasets Si and O_GW_new. Stresses were corrected for the basis's Pulay stress. Moments, parallel on each face, were tried on the atoms that lose bonds, in the rigid cut and in any low slab with a gap under 0.6 eV. A magnetic state is given if it's over 4 meV lower, so where moments are just setting in, a traction can be too high by a few per cent of the peak. PBEsol repeated the key energies, and the traction at r²SCAN's peak, as single points on its structures, strained to their own lattices. HSE06 repeated the relaxed work on the unstrained structures and 8 k-points, with r²SCAN's change to the finer mesh added. The other functionals had the starting moments of r²SCAN's magnetic states, and tried no others. Bader's charges are from critic2. Neighbours are listed out to 1.97 Å, or to 1.22 times the nearest one's distance if that is more, and gaps are those on the k-mesh. There is no spin–orbit coupling, zero-point motion or temperature.", "known_errors": "On the cases calculated so far, the main method missed its check against published measurements, most of them taken from abstracts or at second hand: Griffith's toughness was off by 31% (0.18 MPa√m) at the median of 37 measured planes of brittle crystals, and too low in 25, and the order was right in 92% of the pairs whose measurements differ by over 30%. The plane of lowest toughness was one that is seen to cleave most readily in 36 of 47 crystals. In a sample of planes, a finer k-mesh or a thicker slab moved the work by under 1%, but by 3% where a face reconstructs deeply. Single points in a second code, our DFT code, on the same structures gave most works within 2%, and all within about 4%. With dispersion a slab still attracts its images: twice the vacuum raised such functionals' works by up to 0.013 J/m², which is 3% of a layered crystal's. A harder search of the wider cells was then added wherever a wider form competes, except in metallic elements, but such a plane may have a still lower one. The traction is that of the cut of the lowest rigid work, and on the learned potential another cut's peak is over 10% lower in 4% of planes.", "doubts": ["Some of these results are doubtful; see the notes after them."], "rigid_work_of_separation_J_per_m2": {"r2SCAN": 6.11, "PBEsol": 5.64, "r2SCAN+rVV10": null}, "relaxed_work_of_separation_J_per_m2": {"r2SCAN": 2.29, "PBEsol": 1.973, "r2SCAN+rVV10": null, "HSE06": 2.18}, "agreement_on_the_lowest_work": "The methods span 0.317 J/m², or 15% of their mean size.", "peak_traction_GPa": {"r2SCAN": 46.3, "PBEsol": 43.0, "r2SCAN+rVV10": null}, "agreement_on_the_traction": "The methods span 3.3 GPa, or 7% of their mean size.", "opening_at_the_peak_r2SCAN_ang": 0.53, "Griffith_toughness_r2SCAN_MPa_sqrt_m": [0.453, 0.46], "stiffness_along_the_normal_r2SCAN_GPa": 88, "cut": {"bonds_broken_in_the_cell": "2 Si–O of 1.61 Å", "outermost_atoms": "1 O on both faces", "shape": "the sides interlock by 0.76 Å", "bonds_broken_per_nm2": 5.9, "rigid_work_per_broken_bond_r2SCAN_eV": 6.45}, "perfect_crystal_r2SCAN": {"space_group": "P3_121 (152)", "conventional_cell_to_which_the_indices_refer": {"a_ang": 4.915, "c_ang": 5.412, "gamma": 120.0}, "gap_eV": 6.62, "atoms": [{"element": "O", "neighbours_ang": "2 Si at 1.615", "bader_charge_e": -1.63}, {"element": "Si", "neighbours_ang": "4 O at 1.615", "bader_charge_e": 3.27}]}, "rigid_opening_r2SCAN": {"columns": ["opening_ang", "energy_J_per_m2", "traction_GPa", "gap_eV", "largest_moment_muB"], "rows": ["0 | 0.0 | 0.0 | 6.63 | –", "0.15 | 0.223 | 27.1 | 6.46 | –", "0.3 | 0.744 | 40.6 | 6.08 | –", "0.45 | 1.4 | 45.7 | 5.5 | –", "0.53 | 1.769 | 46.3 | 5.1 | –", "0.6 | 2.091 | 45.9 | 4.72 | –", "0.8 | 2.976 | 42.1 | 3.53 | –", "1.05 | 3.941 | 34.9 | 2.15 | –", "1.4 | 4.976 | 24.4 | 0.77 | –", "1.9 | 5.728 | 6.66 | 0.0 | 0.36", "2.6 | 5.985 | 1.78 | 0.02 | 0.48", "3.6 | 6.311 | 0.52 | 0.0 | 0.42", "apart | 6.106 | – | 0.0 | 0.53"]}, "starts_on_the_coarser_mesh_r2SCAN": [{"start": "the rigid cut", "work_J_per_m2": 2.29, "ended": "as the one given"}, {"start": "a shake of the best", "work_J_per_m2": 2.29}], "relaxed_slab_r2SCAN": {"slab_gap_eV": 6.21, "ionisation_energy_of_the_highest_filled_level_which_may_be_a_surface_state_eV": 8.33, "outermost_atoms_of_either_face": [{"element": "O", "depth_ang": 0.0, "moved_outwards_ang": -1.06, "moved_sideways_ang": 1.46, "neighbours_ang": "2 Si at 1.672", "bader_charge_e": -1.6}, {"element": "O", "depth_ang": 0.7, "moved_outwards_ang": 0.42, "moved_sideways_ang": 0.04, "neighbours_ang": "1 Si at 1.616, 1 Si at 1.628", "bader_charge_e": -1.62}, {"element": "O", "depth_ang": 0.86, "moved_outwards_ang": -0.12, "moved_sideways_ang": 0.25, "neighbours_ang": "1 Si at 1.610, 1 Si at 1.625", "bader_charge_e": -1.63}, {"element": "Si", "depth_ang": 0.94, "moved_outwards_ang": -0.4, "moved_sideways_ang": 0.27, "neighbours_ang": "2 O at 1.614, 1 O at 1.656, 1 O at 1.674", "bader_charge_e": 3.23}, {"element": "O", "depth_ang": 1.09, "moved_outwards_ang": -0.22, "moved_sideways_ang": 0.21, "neighbours_ang": "2 Si at 1.613", "bader_charge_e": -1.63}], "structure": {"cell_ang": [[4.915, 0.0, 0.0], [2.457, 6.885, 0.0], [0.0, 0.0, 30.0]], "atoms_ang": ["O -0.290 3.642 8.010", "O -1.418 -1.440 9.437", "Si 3.637 2.568 8.732", "O -0.499 -1.449 7.307", "O 3.769 2.527 10.347", "Si 1.166 4.300 8.247", "O -1.020 1.066 8.169", "O 2.121 3.009 8.400", "Si -0.460 -0.383 8.592", "O 2.136 6.436 11.835", "O 1.766 1.214 11.539", "Si 6.064 5.164 12.109", "O 0.879 -0.200 9.496", "O 6.007 4.844 13.697", "Si 3.579 6.680 11.126", "O 1.729 3.816 11.429", "O 4.549 5.499 11.644", "Si 2.697 2.537 11.580", "O 4.602 8.941 15.117", "O 4.135 3.761 15.239", "Si 8.523 7.707 15.444", "O 3.550 2.639 12.941", "O 8.464 7.475 17.043", "Si 6.066 9.292 14.540", "O 4.135 6.353 14.745", "O 7.059 8.058 14.866", "Si 5.070 5.057 14.992", "O 7.006 11.501 18.340", "O 6.643 6.298 18.555", "Si 10.950 10.319 18.858", "O 6.007 5.270 16.287", "O 10.708 10.314 20.488", "Si 8.522 11.835 17.874", "O 6.681 8.900 18.445", "O 9.508 10.564 18.148", "Si 7.612 7.577 18.404", "O 9.493 13.990 21.584", "O 8.809 9.048 21.814", "Si 13.453 12.699 21.736", "O 8.684 7.587 19.637", "O 14.245 11.563 22.676", "Si 11.009 14.431 21.252", "O 8.412 11.554 20.547", "O 11.996 13.357 21.974", "Si 9.369 10.497 21.392"]}}, "notes_on_the_results": {"doubts": ["r²SCAN+rVV10 gave no result. The electrons didn't converge.", "Beyond an opening of 1.05 Å, a step in r²SCAN's energy doesn't fit the tractions at its ends.", "Atoms over 2 Å below the clean slab's faces moved by up to 1.1 Å, which in a metastable crystal may begin another phase. Part of the gain would then be the crystal's, and grow with the slab's thickness."]}, "run_times": ["r²SCAN relaxation of the crystal, in VASP (9 atoms): 170 s on 32 vCPUs (AMD EPYC).", "a search of cuts and their faces on the learned potential PET-MAD (45 atoms): 367 s on 16 vCPUs (AMD EPYC).", "r²SCAN relaxation of a slab, in VASP (45 atoms): 6,545 s on 32 vCPUs (AMD EPYC).", "r²SCAN relaxation of a slab, from a shake, in VASP (45 atoms): 2,303 s on 32 vCPUs (AMD EPYC).", "r²SCAN single point of the closed cell, in VASP, 2 runs (45 atoms): 93 to 155 s each on 32 vCPUs (AMD EPYC).", "r²SCAN single point of a slab, in VASP, 3 runs (45 atoms): 275 to 1,929 s each on 32 vCPUs (AMD EPYC).", "r²SCAN single point of a partly opened cut, in VASP, 11 runs (45 atoms): 167 to 1,500 s each on 32 vCPUs (AMD EPYC, Intel Xeon).", "PBEsol relaxation of the crystal, in VASP (9 atoms): 65 s on 32 vCPUs (AMD EPYC).", "PBEsol single point of the closed cell, in VASP (45 atoms): 89 s on 32 vCPUs (AMD EPYC).", "PBEsol single point of a slab, in VASP, 2 runs (45 atoms): 318 to 2,379 s each on 32 vCPUs (AMD EPYC).", "PBEsol single point of a partly opened cut, in VASP (45 atoms): 92 s on 32 vCPUs (Intel Xeon).", "r²SCAN+rVV10 single point of the closed cell, in VASP (45 atoms): 117 s on 32 vCPUs (Intel Xeon).", "r²SCAN+rVV10 single point of a slab, in VASP (45 atoms): 416 s on 32 vCPUs (AMD EPYC).", "a single point, in VASP, with no result: 14,269 s on 32 vCPUs (AMD EPYC).", "r²SCAN+rVV10 single point of a partly opened cut, in VASP (45 atoms): 186 s on 32 vCPUs (AMD EPYC).", "HSE06 single point of the closed cell, in VASP (45 atoms): 1,574 s on 32 vCPUs (AMD EPYC).", "HSE06 single point of a slab, in VASP (45 atoms): 1,802 s on 32 vCPUs (AMD EPYC).", "a search of faces in a wider cell on the learned potential PET-MAD, 4 runs (90 atoms): 2,696 to 9,619 s each on 16 vCPUs (AMD EPYC, Intel Xeon).", "r²SCAN phonons and stiffness of the unstrained crystal, in VASP (36 atoms): 1,230 s on 32 vCPUs (AMD EPYC)."]}